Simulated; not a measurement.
{"material": "Fm-3m Au(111) on Cmce BaSiN₂(010)", "family": "metals on semiconductors and insulators", "design": {"substrate": "BaSiN2", "film": "Au", "fit": 1}, "method": "One abrupt interface between two stoichiometric slabs in vacuum, at 0 K, with the film strained to the substrate. Indices are on the axes of each space group's standard setting. Each crystal was relaxed beforehand in r²SCAN+rVV10 in VASP. The learned potential PET-MAD ranked its faces and endings, and with D3 chose the arrangement, and but for magnetic metals and some other magnets set the film's thinning and inner displacements and each slab's far face, which DFT holds as they are. r²SCAN+rVV10 in our DFT code (PAW, 480 eV, dipole correction) relaxed up to 6 Å on each side of the interface, and the same atoms of each slab alone, for up to three pairs of endings. The values are those of the pair with the highest work of separation less the cost of its two cuts, which is the potential's less what the bare slabs gain in DFT. Band edges are those of the unstrained bulk crystals in HSE06, plus any spin–orbit shift from r²SCAN in VASP, lined up by the atoms' potentials in each slab's middle, and followed to the interface along any field there.", "check_against_measurements": {"summary": "The barriers were compared with published measurements on 249 pairs, whatever face was measured and with a pair's two barriers related by its measured gap, and were 0.45 eV off for electrons and 0.53 for holes (root mean square), with the largest misses on wide gaps. Their differences between two substrates under one metal beat predicting none, though for electrons only narrowly without the gaps of over 5 eV, but those between two metals on one substrate didn't: they were 0.44 eV off against 0.38, though 70% of those measured at 0.2 eV or more had the right sign. The works were compared with those of 62 pairs, mostly from liquid drops on ceramics or glass and then raised by 28% (the median by which the solid metals' calculated surface energies exceed their liquids' measured surface tensions), and were 0.76 J/m² too high on average, most of all on nitrides, SiC and diamond, and their differences were worse than predicting none (1.04 against 0.54 J/m²). The dipole is unchecked. Where two metals' barriers were calculated to differ by 0.65 eV or more, the measured difference was typically a third of that, so a ranking of metals is the calculation's, and may not hold in real contacts. The 25 electron barriers that were calculated at 0.6 eV or less, with 1.5 eV or more for holes, were 0.5 eV too low on average. About a fifth of the library was added after this comparison: most of its magnets, ordered alloys and semimetals, every crystal of over 24 atoms, and those with Pr, Nd or a noble gas. Eleven electron barriers with those metals, seven of them Cr's, were then 0.77 eV off, or 0.43 without Cr on BN, which was 2.2 eV too low. Three more were stopped unfinished.", "properties": {"electron barrier": {"bar": "missed, with an error in a change of substrate of 0.63 eV, against a bar of 0.40 and 1.31 for predicting no change", "least_change_taken_as_resolved": "0.65 eV"}, "hole barrier": {"bar": "missed, with an error in a change of substrate of 0.80 eV, against a bar of 0.40 and 1.71 for predicting no change", "least_change_taken_as_resolved": "0.8 eV"}}, "failed": {"a barrier's change between two metals on one substrate": "an error of 0.44 eV, against a bar of 0.40 and 0.38 for predicting no change", "work of separation": "an error in a change of 1.04 J/m², against a bar of 0.45 and 0.54 for predicting no change"}}, "warnings": ["Nothing tests how far the two crystals would react in time, or whether this interface could be grown. Other faces, endings or oxygen contents can give very different values."], "caution": "Some of these results are doubtful; see the notes after them.", "substrate": {"formula": "BaSiN2", "space_group": "Cmce", "lattice_lengths_A": [5.599, 11.371, 7.574], "face": "(010)", "cells_in_the_ending": 1, "outer_planes_before_relaxing": "Ba₂, N₄ at 0.7 Å, Si₂ at 1.3 Å, Si₂ at 2.4 Å", "on_the_relaxed_bare_face": "each element's outermost atom lies at a depth of 0.0 Å for Ba, 0.6 Å for N and 1.2 Å for Si", "hse06_gap_eV": 4.14, "r2scan_rvv10_gap_without_spin_orbit_coupling_eV": 3.4, "spin_orbit_coupling_included": true, "bare_ionisation_energy_eV": 2.33, "bare_electron_affinity_eV": -1.81}, "film": {"formula": "Au", "space_group": "Fm-3m", "lattice_lengths_A": [4.112, 4.112, 4.112], "face": "(111)", "cells_in_the_ending": 1, "outer_planes_before_relaxing": "Au, Au at 2.4 Å", "note": "The lattice lengths are the unstrained crystal's, and the bare levels the strained film's.", "bare_work_function_eV": 5.29}, "fit": "12 cells of Au(111) on 2 of BaSiN₂(010), with [10-1] along [100], in 84.8 Å² and 188 atoms; the film is strained by +0.3% and −3.7% in the plane and +2.3% along its normal", "values": {"electron_barrier_eV": 3.71, "hole_barrier_eV": 0.43, "work_of_separation_J_per_m2": 0.91, "shortest_distance_across_A": 3.31, "interface_dipole_eV": 3.38}, "standard_errors": {"electron_barrier_eV": 0.2, "hole_barrier_eV": 0.2, "interface_dipole_eV": 0.2}, "definitions": {"electron_barrier_eV": "The substrate's conduction edge less the Fermi level.", "hole_barrier_eV": "The Fermi level less the substrate's valence edge.", "work_of_separation_J_per_m2": "The energy to part the interface into two relaxed slabs, with the film still strained.", "shortest_distance_across_A": "The shortest distance between an atom of the substrate and one of the film.", "interface_dipole_eV": "How far joining raises the film's levels against the substrate's, from where a common vacuum level puts them.", "standard_errors": "Rough allowances for tied endings, a field in a slab, charge in r²SCAN's bands or a semimetal's gap on the k-mesh. They aren't statistical, and leave out the method's own error."}, "search": ["the learned potential PET-MAD, with D3's dispersion, relaxed 32 placings, and has a work of separation of 0.87 J/m² for this one", "BaSiN₂ ends, before relaxing and in one cell of its face, in Ba₂, N₄ at 0.7 Å, Si₂ at 1.3 Å, Si₂ at 2.4 Å"], "other_endings": [], "bonding": "shortest distance across 3.31 Å (Au–Ba, the film's atom first); contacts within 1.17 times their covalent radii and 0.7 Å of both atoms' shortest: Au–Ba 14.1 per nm² at 3.31–3.88 Å", "structure": {"cell_A": [[5.599, 0.0, 0.0], [0.0, 15.148, 0.0], [0.0, 0.0, 48.0]], "symbols": "Ba Ba N N N N Si Si Si Si N N N N Ba Ba Ba Ba N N N N Si Si Si Si N N N N Ba Ba Ba Ba N N N N Si Si Si Si N N N N Ba Ba Ba Ba N N N N Si Si Si Si N N N N Ba Ba Ba Ba N N N N Si Si Si Si N N N N Ba Ba Ba Ba N N N N Si Si Si Si N N N N Ba Ba Ba Ba N N N N Si Si Si Si N N N N Ba Ba Ba Ba N N N N Si Si Si Si N N N N Ba Ba Au Au Au Au Au Au Au Au Au Au Au Au Au Au Au Au Au Au Au Au Au Au Au Au Au Au Au Au Au Au Au Au Au Au Au Au Au Au Au Au Au Au Au Au Au Au Au Au Au Au Au Au Au Au Au Au Au Au Au Au", "substrate_atoms": 128, "positions_from_the_learned_potential_A": [[2.8, 0.37, 7.02], [0.0, 3.43, 7.01], [2.8, 3.13, 7.73], [5.6, 0.67, 7.72], [1.4, 5.69, 7.81], [4.2, 5.69, 7.81], [2.8, 4.82, 8.29], [0.0, 6.56, 8.29], [2.8, 2.72, 9.45], [0.0, 1.09, 9.45], [4.2, 1.9, 10.01], [1.4, 1.9, 10.01], [2.8, 4.39, 10.02], [0.0, 6.99, 10.02], [2.8, 7.06, 10.74], [0.0, 4.32, 10.75], [0.0, 0.49, 12.69], [2.8, 3.3, 12.69], [0.0, 3.18, 13.41], [2.8, 0.61, 13.41], [4.2, 5.68, 13.46], [1.4, 5.68, 13.46], [0.0, 4.85, 14.0], [2.8, 6.51, 14.0], [5.6, 2.72, 15.12], [2.8, 1.06, 15.12], [1.4, 1.89, 15.67], [4.2, 1.89, 15.67], [0.0, 4.4, 15.72], [2.8, 6.96, 15.72], [5.6, 7.08, 16.43], [2.8, 4.28, 16.43], [2.8, 0.49, 18.38], [0.0, 3.3, 18.38], [2.8, 3.18, 19.09], [0.0, 0.61, 19.09], [1.4, 5.68, 19.14], [4.2, 5.68, 19.14], [2.8, 4.85, 19.69], [0.0, 6.51, 19.69], [2.8, 2.72, 20.81], [5.6, 1.06, 20.81], [4.2, 1.89, 21.35], [1.4, 1.89, 21.35], [2.8, 4.4, 21.4], [0.0, 6.96, 21.4], [2.8, 7.08, 22.12], [5.6, 4.28, 22.12], [0.0, 0.52, 24.12], [2.8, 3.24, 24.12], [0.0, 3.19, 24.76], [2.8, 0.57, 24.76], [4.2, 5.67, 24.74], [1.4, 5.67, 24.74], [0.0, 4.87, 25.34], [2.8, 6.46, 25.34], [0.0, 2.76, 26.51], [2.8, 1.0, 26.51], [1.4, 1.87, 26.94], [4.2, 1.88, 26.94], [0.0, 4.44, 27.05], [2.8, 6.89, 27.05], [5.6, 7.2, 27.97], [2.8, 4.12, 27.99], [2.8, 7.94, 7.02], [0.0, 11.01, 7.01], [2.8, 10.71, 7.73], [5.6, 8.24, 7.72], [1.4, 13.26, 7.81], [4.2, 13.26, 7.81], [2.8, 12.39, 8.29], [0.0, 14.13, 8.29], [2.8, 10.29, 9.45], [0.0, 8.66, 9.45], [4.2, 9.47, 10.01], [1.4, 9.48, 10.01], [2.8, 11.97, 10.02], [0.0, 14.56, 10.02], [2.8, 14.63, 10.74], [0.0, 11.89, 10.75], [0.0, 8.07, 12.69], [2.8, 10.87, 12.69], [0.0, 10.75, 13.41], [2.8, 8.19, 13.41], [4.2, 13.25, 13.46], [1.4, 13.25, 13.46], [0.0, 12.42, 14.0], [2.8, 14.09, 14.0], [5.6, 10.3, 15.12], [2.8, 8.64, 15.12], [1.4, 9.47, 15.67], [4.2, 9.47, 15.67], [0.0, 11.97, 15.72], [2.8, 14.54, 15.72], [5.6, 14.66, 16.43], [2.8, 11.85, 16.43], [2.8, 8.07, 18.38], [0.0, 10.87, 18.38], [2.8, 10.75, 19.09], [0.0, 8.19, 19.09], [1.4, 13.25, 19.14], [4.2, 13.25, 19.14], [2.8, 12.42, 19.69], [0.0, 14.09, 19.69], [2.8, 10.3, 20.81], [5.6, 8.64, 20.81], [4.2, 9.47, 21.35], [1.4, 9.47, 21.35], [2.8, 11.97, 21.4], [0.0, 14.54, 21.4], [2.8, 14.66, 22.12], [5.6, 11.85, 22.12], [0.0, 8.09, 24.12], [2.8, 10.82, 24.11], [5.6, 10.77, 24.75], [2.8, 8.14, 24.76], [4.2, 13.24, 24.73], [1.4, 13.24, 24.73], [0.0, 12.45, 25.34], [2.8, 14.04, 25.34], [5.6, 10.34, 26.5], [2.8, 8.57, 26.5], [1.4, 9.45, 26.93], [4.2, 9.46, 26.93], [0.0, 12.02, 27.04], [2.8, 14.46, 27.04], [5.6, 14.77, 27.96], [2.79, 11.7, 27.97], [5.51, 15.12, 40.99], [5.5, 13.44, 38.49], [4.1, 14.29, 36.06], [5.5, 0.01, 33.62], [5.5, 13.49, 31.14], [1.31, 2.49, 40.99], [1.3, 0.82, 38.49], [5.5, 1.67, 36.06], [1.3, 2.53, 33.63], [1.3, 0.9, 31.09], [2.71, 15.12, 40.99], [2.7, 13.44, 38.49], [1.3, 14.29, 36.06], [2.7, 0.01, 33.61], [2.7, 13.54, 31.08], [4.11, 2.49, 40.99], [4.1, 0.82, 38.49], [2.7, 1.67, 36.06], [4.11, 2.53, 33.63], [4.1, 0.9, 31.09], [5.51, 5.02, 40.99], [5.5, 3.34, 38.49], [4.1, 4.19, 36.06], [5.5, 5.06, 33.61], [5.49, 3.42, 31.07], [1.31, 7.54, 40.99], [1.3, 5.87, 38.49], [5.5, 6.72, 36.06], [1.3, 7.58, 33.61], [1.3, 5.94, 31.09], [2.71, 5.02, 40.99], [2.7, 3.34, 38.49], [1.3, 4.19, 36.06], [2.7, 5.07, 33.63], [2.69, 3.4, 31.21], [4.11, 7.54, 40.99], [4.1, 5.87, 38.49], [2.7, 6.72, 36.06], [4.1, 7.58, 33.61], [4.1, 5.94, 31.08], [5.51, 10.07, 40.99], [5.5, 8.39, 38.49], [4.1, 9.24, 36.06], [5.5, 10.11, 33.64], [5.5, 8.48, 31.15], [1.31, 12.59, 40.99], [1.3, 10.92, 38.49], [5.5, 11.77, 36.06], [1.31, 12.63, 33.63], [1.3, 10.98, 31.13], [2.71, 10.07, 40.99], [2.7, 8.39, 38.49], [1.3, 9.24, 36.06], [2.7, 10.1, 33.62], [2.7, 8.46, 31.05], [4.11, 12.59, 40.99], [4.1, 10.92, 38.49], [2.7, 11.77, 36.06], [4.1, 12.63, 33.63], [4.1, 10.98, 31.14]], "relaxed_positions_A": [[2.8, 0.37, 7.02], [0.0, 3.43, 7.01], [2.8, 3.13, 7.73], [5.6, 0.67, 7.72], [1.4, 5.69, 7.81], [4.2, 5.69, 7.81], [2.8, 4.82, 8.29], [0.0, 6.56, 8.29], [2.8, 2.72, 9.45], [0.0, 1.09, 9.45], [4.2, 1.9, 10.01], [1.4, 1.9, 10.01], [2.8, 4.39, 10.02], [0.0, 6.99, 10.02], [2.8, 7.06, 10.74], [0.0, 4.32, 10.75], [0.0, 0.49, 12.69], [2.8, 3.3, 12.69], [0.0, 3.18, 13.41], [2.8, 0.61, 13.41], [4.2, 5.68, 13.46], [1.4, 5.68, 13.46], [0.0, 4.85, 14.0], [2.8, 6.51, 14.0], [5.6, 2.72, 15.12], [2.8, 1.06, 15.12], [1.4, 1.89, 15.67], [4.2, 1.89, 15.67], [0.0, 4.4, 15.72], [2.8, 6.96, 15.72], [5.6, 7.08, 16.43], [2.8, 4.28, 16.43], [2.8, 0.49, 18.38], [0.0, 3.3, 18.38], [2.8, 3.18, 19.09], [0.0, 0.61, 19.09], [1.4, 5.68, 19.14], [4.2, 5.68, 19.14], [2.8, 4.85, 19.69], [0.0, 6.51, 19.69], [2.8, 2.72, 20.81], [5.6, 1.06, 20.81], [4.2, 1.89, 21.35], [1.4, 1.89, 21.35], [2.8, 4.4, 21.4], [0.0, 6.96, 21.4], [2.8, 7.08, 22.12], [5.6, 4.28, 22.12], [0.0, 0.53, 24.1], [2.8, 3.25, 24.1], [-0.0, 3.21, 24.76], [2.8, 0.56, 24.76], [4.2, 5.67, 24.75], [1.4, 5.67, 24.75], [0.0, 4.88, 25.35], [2.8, 6.46, 25.35], [0.0, 2.78, 26.5], [2.8, 1.0, 26.5], [1.4, 1.89, 26.9], [4.2, 1.89, 26.9], [0.0, 4.45, 27.05], [2.8, 6.9, 27.05], [5.6, 7.19, 27.95], [2.8, 4.16, 27.95], [2.8, 7.94, 7.02], [0.0, 11.01, 7.01], [2.8, 10.71, 7.73], [5.6, 8.24, 7.72], [1.4, 13.26, 7.81], [4.2, 13.26, 7.81], [2.8, 12.39, 8.29], [0.0, 14.13, 8.29], [2.8, 10.29, 9.45], [0.0, 8.66, 9.45], [4.2, 9.47, 10.01], [1.4, 9.48, 10.01], [2.8, 11.97, 10.02], [0.0, 14.56, 10.02], [2.8, 14.63, 10.74], [0.0, 11.89, 10.75], [0.0, 8.07, 12.69], [2.8, 10.87, 12.69], [0.0, 10.75, 13.41], [2.8, 8.19, 13.41], [4.2, 13.25, 13.46], [1.4, 13.25, 13.46], [0.0, 12.42, 14.0], [2.8, 14.09, 14.0], [5.6, 10.3, 15.12], [2.8, 8.64, 15.12], [1.4, 9.47, 15.67], [4.2, 9.47, 15.67], [0.0, 11.97, 15.72], [2.8, 14.54, 15.72], [5.6, 14.66, 16.43], [2.8, 11.85, 16.43], [2.8, 8.07, 18.38], [0.0, 10.87, 18.38], [2.8, 10.75, 19.09], [0.0, 8.19, 19.09], [1.4, 13.25, 19.14], [4.2, 13.25, 19.14], [2.8, 12.42, 19.69], [0.0, 14.09, 19.69], [2.8, 10.3, 20.81], [5.6, 8.64, 20.81], [4.2, 9.47, 21.35], [1.4, 9.47, 21.35], [2.8, 11.97, 21.4], [0.0, 14.54, 21.4], [2.8, 14.66, 22.12], [5.6, 11.85, 22.12], [0.0, 8.1, 24.1], [2.8, 10.82, 24.1], [5.6, 10.79, 24.75], [2.8, 8.14, 24.75], [4.2, 13.25, 24.75], [1.4, 13.25, 24.75], [0.0, 12.46, 25.35], [2.8, 14.04, 25.35], [5.6, 10.35, 26.5], [2.8, 8.57, 26.5], [1.4, 9.46, 26.89], [4.2, 9.46, 26.89], [0.0, 12.02, 27.05], [2.8, 14.48, 27.05], [5.6, 14.78, 27.95], [2.8, 11.72, 27.95], [5.5, 15.15, 40.89], [5.5, 13.47, 38.39], [4.1, 14.32, 35.96], [5.5, 0.01, 33.55], [5.5, 13.48, 31.11], [1.3, 2.53, 40.89], [1.3, 0.85, 38.39], [5.5, 1.7, 35.96], [1.29, 2.54, 33.56], [1.3, 0.88, 31.08], [2.7, 15.15, 40.89], [2.7, 13.47, 38.39], [1.3, 14.32, 35.96], [2.7, 0.02, 33.55], [2.7, 13.51, 31.06], [4.1, 2.53, 40.89], [4.1, 0.85, 38.39], [2.7, 1.7, 35.96], [4.11, 2.54, 33.56], [4.1, 0.88, 31.06], [5.5, 5.05, 40.89], [5.5, 3.37, 38.39], [4.1, 4.22, 35.96], [5.5, 5.06, 33.54], [5.5, 3.41, 31.02], [1.3, 7.57, 40.89], [1.3, 5.9, 38.39], [5.5, 6.75, 35.96], [1.3, 7.59, 33.55], [1.31, 5.92, 31.07], [2.7, 5.05, 40.89], [2.7, 3.37, 38.39], [1.3, 4.22, 35.96], [2.7, 5.07, 33.57], [2.7, 3.39, 31.17], [4.1, 7.57, 40.89], [4.1, 5.9, 38.39], [2.7, 6.75, 35.96], [4.1, 7.59, 33.55], [4.1, 5.93, 31.06], [5.5, 10.1, 40.89], [5.5, 8.42, 38.39], [4.1, 9.27, 35.96], [5.5, 10.12, 33.57], [5.5, 8.46, 31.13], [1.3, 12.62, 40.89], [1.3, 10.95, 38.39], [5.5, 11.8, 35.96], [1.3, 12.64, 33.56], [1.3, 10.97, 31.09], [2.7, 10.1, 40.89], [2.7, 8.42, 38.39], [1.3, 9.27, 35.96], [2.7, 10.1, 33.55], [2.7, 8.45, 31.01], [4.1, 12.62, 40.89], [4.1, 10.95, 38.39], [2.7, 11.8, 35.96], [4.1, 12.64, 33.56], [4.1, 10.97, 31.11]], "largest_force_eV_per_A": 0.014}, "notes_on_the_results": {"known_limit": "Against measurements of liquid metals on crystals with a gap, this method's works of separation did worse than predicting no change. They are those of ideal, clean faces, and can be many times the measured ones, above all on diamond, SiC and nitrides. Our DFT code often warns that a k-mesh, which is shifted off Γ, lacks the crystal's symmetry. For 107 bulk crystals with that warning, the HSE06 gaps were within 0.1 eV of VASP's. Its effect on the slabs is untested. ", "warnings": ["Alone, the slab of BaSiN₂ has states deep in its gap, as a face that isn't fully reconstructed does. Its bare levels, the dipole and the work may therefore be far from a real surface's, and so may the line-up where the crystals hardly bond.", "The Fermi level has reached r²SCAN's own valence band, whose carriers hold it back, so the barriers are less sure. The edges are read just behind the relaxed atoms."]}, "run_times": ["structure search with the learned potential PET-MAD and D3 (188 atoms): 401 s on 16 vCPUs (AMD EPYC).", "r²SCAN+rVV10 potentials and edges of a bulk crystal in our DFT code (16 atoms): 5 s on 16 vCPUs (AMD EPYC).", "HSE06 band edges of a bulk crystal in our DFT code (16 atoms): 11 s on 16 vCPUs (Intel Xeon).", "r²SCAN+rVV10 relaxation of a slab in our DFT code, 3 runs (60 to 188 atoms): 237 to 3,129 s each on 16 vCPUs (AMD EPYC, Intel Xeon).", "r²SCAN+rVV10 single point of a slab in our DFT code, 3 runs (60 to 188 atoms): 78 to 509 s each on 16 vCPUs (AMD EPYC)."]}